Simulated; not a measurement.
{"material": "P4/mmm TiAlN₂(001) [rock salt (100)] on P4/nmm SrTiN₂(001)", "family": "metals on semiconductors and insulators", "design": {"substrate": "SrTiN2", "film": "TiAlN2", "fit": 1}, "method": "One abrupt interface between two stoichiometric slabs in vacuum, at 0 K, with the film strained to the substrate. Indices are on the axes of each space group's standard setting. Each crystal was relaxed beforehand in r²SCAN+rVV10 in VASP. The learned potential PET-MAD ranked its faces and endings, and with D3 chose the arrangement, and but for magnetic metals and some other magnets set the film's thinning and inner displacements and each slab's far face, which DFT holds as they are. r²SCAN+rVV10 in our DFT code (PAW, 480 eV, dipole correction) relaxed up to 6 Å on each side of the interface, and the same atoms of each slab alone, for up to three pairs of endings. The values are those of the pair with the highest work of separation less the cost of its two cuts, which is the potential's less what the bare slabs gain in DFT. Band edges are those of the unstrained bulk crystals in HSE06, plus any spin–orbit shift from r²SCAN in VASP, lined up by the atoms' potentials in each slab's middle, and followed to the interface along any field there.", "check_against_measurements": {"summary": "The barriers were compared with published measurements on 249 pairs, whatever face was measured and with a pair's two barriers related by its measured gap, and were 0.45 eV off for electrons and 0.53 for holes (root mean square), with the largest misses on wide gaps. Their differences between two substrates under one metal beat predicting none, though for electrons only narrowly without the gaps of over 5 eV, but those between two metals on one substrate didn't: they were 0.44 eV off against 0.38, though 70% of those measured at 0.2 eV or more had the right sign. The works were compared with those of 62 pairs, mostly from liquid drops on ceramics or glass and then raised by 28% (the median by which the solid metals' calculated surface energies exceed their liquids' measured surface tensions), and were 0.76 J/m² too high on average, most of all on nitrides, SiC and diamond, and their differences were worse than predicting none (1.04 against 0.54 J/m²). The dipole is unchecked. Where two metals' barriers were calculated to differ by 0.65 eV or more, the measured difference was typically a third of that, so a ranking of metals is the calculation's, and may not hold in real contacts. The 25 electron barriers that were calculated at 0.6 eV or less, with 1.5 eV or more for holes, were 0.5 eV too low on average. About a fifth of the library was added after this comparison: most of its magnets, ordered alloys and semimetals, every crystal of over 24 atoms, and those with Pr, Nd or a noble gas. Eleven electron barriers with those metals, seven of them Cr's, were then 0.77 eV off, or 0.43 without Cr on BN, which was 2.2 eV too low. Three more were stopped unfinished.", "properties": {"electron barrier": {"bar": "missed, with an error in a change of substrate of 0.63 eV, against a bar of 0.40 and 1.31 for predicting no change", "least_change_taken_as_resolved": "0.65 eV"}, "hole barrier": {"bar": "missed, with an error in a change of substrate of 0.80 eV, against a bar of 0.40 and 1.71 for predicting no change", "least_change_taken_as_resolved": "0.8 eV"}}, "failed": {"a barrier's change between two metals on one substrate": "an error of 0.44 eV, against a bar of 0.40 and 0.38 for predicting no change", "work of separation": "an error in a change of 1.04 J/m², against a bar of 0.45 and 0.54 for predicting no change"}}, "known_limit": "Against measurements of liquid metals on crystals with a gap, this method's works of separation did worse than predicting no change. They are those of ideal, clean faces, and can be many times the measured ones, above all on diamond, SiC and nitrides.", "warnings": ["Under this face, TiAlN₂'s ordered cell has planes with unlike shares of Al and Ti, where a random alloy's are alike. So its bare levels and the values belong to this ordering and ending, and needn't be the alloy's.", "TiAlN₂ is a small ordered cell, which stands for a crystal whose mixed atoms are usually disordered.", "Nothing tests how far the two crystals would react in time, or whether this interface could be grown. Other faces, endings or oxygen contents can give very different values."], "caution": "Some of these results are doubtful; see the notes after them.", "substrate": {"formula": "SrTiN2", "space_group": "P4/nmm", "lattice_lengths_A": [3.877, 3.877, 7.692], "face": "(001)", "cells_in_the_ending": 1, "outer_planes_before_relaxing": "SrN, Ti at 1.9 Å, N₂ at 2.6 Å", "on_the_relaxed_bare_face": "each element's outermost atom lies at a depth of 0.0 Å for Sr, 0.1 Å for N and 1.9 Å for Ti", "hse06_gap_eV": 1.92, "r2scan_rvv10_gap_without_spin_orbit_coupling_eV": 1.15, "spin_orbit_coupling_included": true, "bare_ionisation_energy_eV": 3.2, "bare_electron_affinity_eV": 1.29}, "film": {"formula": "TiAlN2", "space_group": "P4/mmm", "lattice_lengths_A": [2.923, 2.923, 4.207], "face": "(001)", "cells_in_the_ending": 1, "outer_planes_before_relaxing": "AlN, TiN at 2.1 Å", "on_the_relaxed_bare_face": "each element's outermost atom lies at a depth of 0.0 Å for N, 0.1 Å for Al and 2.2 Å for Ti", "note": "The lattice lengths are the unstrained crystal's, and the bare levels the strained film's.", "bare_work_function_eV": 2.47}, "fit": "9 cells of TiAlN₂(001) on 5 of SrTiN₂(001), with [010] along [120], in 75.2 Å² and 228 atoms; the film is strained by −1.1% and −1.1% in the plane and +1.2% along its normal", "values": {"electron_barrier_eV": 0.13, "hole_barrier_eV": 1.78, "work_of_separation_J_per_m2": 0.95, "shortest_distance_across_A": 1.9, "interface_dipole_eV": 1.05}, "standard_errors": {"electron_barrier_eV": 0.2, "hole_barrier_eV": 0.2, "interface_dipole_eV": 0.2}, "definitions": {"electron_barrier_eV": "The substrate's conduction edge less the Fermi level.", "hole_barrier_eV": "The Fermi level less the substrate's valence edge.", "work_of_separation_J_per_m2": "The energy to part the interface into two relaxed slabs, with the film still strained.", "shortest_distance_across_A": "The shortest distance between an atom of the substrate and one of the film.", "interface_dipole_eV": "How far joining raises the film's levels against the substrate's, from where a common vacuum level puts them.", "standard_errors": "Rough allowances for tied endings, a field in a slab, charge in r²SCAN's bands or a semimetal's gap on the k-mesh. They aren't statistical, and leave out the method's own error."}, "search": ["the learned potential PET-MAD, with D3's dispersion, relaxed 32 placings of 2 pairs of endings, and has a work of separation of 1.00 J/m² for this one", "SrTiN₂ ends, before relaxing and in one cell of its face, in SrN, Ti at 1.9 Å, N₂ at 2.6 Å", "TiAlN₂ ends, before relaxing and in one cell of its face, in AlN, TiN at 2.1 Å", "TiAlN₂'s indices are on its ordered cell's axes, and its (001) is the (100) face of its parent rock salt"], "other_endings": ["in the same DFT with TiAlN₂ ending in TiN, AlN at 2.1 Å, which ranks 0.09 J/m² behind: electron barrier 0.06 eV, hole barrier 1.86 eV, dipole +0.27 eV and work of separation 0.84 J/m², with a bare work function of 1.61 eV for TiAlN₂ and Ti–N nearest across (its joined cell's furthest atom, of Ti, moved 0.62 Å; less sure, for charge in r²SCAN's own bands)"], "bonding": "shortest distance across 1.90 Å (Al–N, the film's atom first); contacts within 1.17 times their covalent radii and 0.7 Å of both atoms' shortest: Al–N 2.7 per nm² at 1.90–1.92 Å, N–Sr 6.7 per nm² at 2.75–2.99 Å, Al–Sr 9.3 per nm² at 3.03–3.37 Å", "structure": {"cell_A": [[3.877, 7.754, 0.0], [-7.754, 3.877, 0.0], [0.0, 0.0, 48.0]], "symbols": "Sr N Ti N N Ti N Sr Sr N Ti N N Ti N Sr Sr N Ti N N Ti N Sr Sr N Ti N N Ti N Sr Sr N Ti N N Ti N Sr Sr N Ti N N Ti N Sr Sr N Ti N N Ti N Sr Sr N Ti N N Ti N Sr Sr N Ti N N Ti N Sr Sr N Ti N N Ti N Sr Sr N Ti N N Ti N Sr Sr N Ti N N Ti N Sr Sr N Ti N N Ti N Sr Sr N Ti N N Ti N Sr Sr N Ti N N Ti N Sr Ti N Al N Ti N Al N Ti N Al N Ti N Al N Ti N Al N Ti N Al N Ti N Al N Ti N Al N Ti N Al N Ti N Al N Ti N Al N Ti N Al N Ti N Al N Ti N Al N Ti N Al N Ti N Al N Ti N Al N Ti N Al N Ti N Al N Ti N Al N Ti N Al N Ti N Al N Ti N Al N Ti N Al N Ti N Al N Ti N Al N Ti N Al N", "substrate_atoms": 120, "positions_from_the_learned_potential_A": [[-3.87, 5.82, 7.05], [-1.93, 3.88, 7.21], [-1.94, 3.88, 9.03], [-3.88, 3.88, 9.69], [-1.94, 5.82, 9.69], [-3.88, 5.82, 10.34], [-3.88, 5.82, 12.17], [-1.94, 3.88, 12.28], [-3.88, 5.82, 14.77], [-1.94, 3.88, 14.88], [-1.94, 3.88, 16.7], [-3.88, 3.88, 17.37], [-1.94, 5.82, 17.37], [-3.88, 5.82, 18.04], [-3.88, 5.82, 19.86], [-1.94, 3.88, 19.97], [-3.88, 5.82, 22.46], [-1.94, 3.88, 22.57], [-1.93, 3.87, 24.4], [-3.86, 3.88, 24.97], [-1.89, 5.81, 25.06], [-3.88, 5.81, 25.64], [-3.89, 5.79, 27.41], [-2.13, 3.94, 27.65], [-3.87, 9.7, 7.05], [-1.93, 7.75, 7.21], [-1.94, 7.76, 9.03], [-3.88, 7.76, 9.69], [-1.94, 9.7, 9.69], [-3.88, 9.69, 10.34], [-3.88, 9.69, 12.17], [-1.94, 7.75, 12.28], [-3.88, 9.69, 14.77], [-1.94, 7.75, 14.88], [-1.94, 7.75, 16.7], [-3.88, 7.75, 17.37], [-1.94, 9.69, 17.37], [-3.88, 9.69, 18.04], [-3.88, 9.69, 19.86], [-1.94, 7.75, 19.97], [-3.88, 9.69, 22.46], [-1.94, 7.75, 22.57], [-1.94, 7.76, 24.38], [-3.9, 7.76, 24.98], [-1.94, 9.69, 25.02], [-3.9, 9.71, 25.66], [-3.88, 9.73, 27.44], [-1.92, 7.88, 27.63], [0.01, 1.94, 7.05], [-5.81, 3.88, 7.21], [-5.81, 3.88, 9.03], [-0.0, 0.0, 9.69], [-5.82, 5.82, 9.69], [-0.0, 1.94, 10.34], [-0.0, 1.94, 12.17], [-5.82, 3.88, 12.28], [-0.0, 1.94, 14.77], [-5.82, 3.88, 14.88], [-5.82, 3.88, 16.7], [0.0, 0.0, 17.37], [-5.82, 5.82, 17.37], [-0.0, 1.94, 18.04], [-0.0, 1.94, 19.86], [-5.82, 3.88, 19.97], [-0.0, 1.94, 22.46], [-5.82, 3.88, 22.57], [-5.82, 3.87, 24.38], [-0.01, 0.04, 25.09], [-5.87, 5.83, 25.05], [0.04, 1.96, 25.82], [0.19, 1.92, 27.74], [-5.82, 3.77, 27.63], [0.01, 5.82, 7.05], [-5.81, 7.75, 7.21], [-5.81, 7.76, 9.03], [-0.0, 3.88, 9.69], [1.93, 5.82, 9.69], [-0.0, 5.82, 10.34], [-0.0, 5.82, 12.17], [1.94, 3.88, 12.28], [-0.0, 5.82, 14.77], [1.94, 3.88, 14.88], [1.94, 3.88, 16.7], [-0.0, 3.88, 17.37], [1.94, 5.82, 17.37], [-0.0, 5.82, 18.04], [-0.0, 5.82, 19.86], [1.94, 3.88, 19.97], [-0.0, 5.82, 22.46], [1.94, 3.88, 22.57], [1.93, 3.89, 24.4], [-0.0, 3.88, 25.25], [1.88, 5.82, 25.1], [-0.04, 5.81, 25.82], [-0.19, 5.87, 27.75], [-5.6, 7.67, 27.67], [-3.87, 1.94, 7.05], [1.94, 7.75, 7.21], [1.94, 7.76, 9.03], [-0.0, 7.76, 9.69], [-1.94, 1.94, 9.69], [-3.88, 1.94, 10.34], [-0.0, 9.69, 12.17], [1.94, 7.75, 12.28], [-0.0, 9.69, 14.77], [1.94, 7.75, 14.88], [1.94, 7.75, 16.7], [-0.0, 7.75, 17.37], [-1.94, 1.94, 17.37], [-0.0, 9.69, 18.04], [-0.0, 9.69, 19.86], [1.94, 7.75, 19.97], [-0.0, 9.69, 22.46], [1.94, 7.75, 22.57], [1.94, 7.76, 24.4], [0.0, 7.73, 25.08], [-1.88, 1.94, 25.1], [0.02, 9.68, 25.66], [0.02, 9.65, 27.44], [1.94, 7.75, 27.67], [1.31, 6.54, 40.89], [-0.63, 5.9, 40.95], [-0.63, 5.9, 38.87], [1.31, 6.54, 38.87], [1.31, 6.54, 36.77], [-0.63, 5.89, 36.77], [-0.62, 5.89, 34.68], [1.32, 6.55, 34.67], [1.27, 6.53, 32.55], [-0.62, 5.88, 32.68], [-0.3, 5.8, 29.65], [1.4, 6.51, 30.32], [-1.28, 1.37, 40.89], [0.66, 8.48, 40.95], [0.66, 8.48, 38.87], [-1.28, 1.37, 38.87], [-1.28, 1.37, 36.77], [0.66, 8.48, 36.77], [0.67, 8.48, 34.67], [-1.29, 1.37, 34.67], [-1.25, 1.37, 32.56], [0.66, 8.48, 32.54], [0.58, 8.56, 30.5], [-1.41, 1.36, 30.33], [0.02, 3.96, 40.89], [-1.92, 3.31, 40.95], [-1.92, 3.31, 38.87], [0.02, 3.96, 38.87], [0.02, 3.96, 36.77], [-1.92, 3.31, 36.77], [-1.92, 3.31, 34.67], [0.02, 3.95, 34.69], [0.02, 3.95, 32.56], [-1.92, 3.31, 32.6], [-1.96, 3.36, 30.63], [0.02, 3.91, 30.26], [-3.86, 9.13, 40.89], [1.96, 4.6, 40.95], [1.96, 4.6, 38.87], [-3.86, 9.13, 38.87], [-3.86, 9.12, 36.77], [1.96, 4.6, 36.77], [1.95, 4.6, 34.67], [-3.86, 9.13, 34.68], [-3.84, 9.12, 32.59], [1.95, 4.6, 32.6], [2.01, 4.54, 30.63], [-3.84, 9.1, 30.52], [-6.45, 3.96, 40.89], [3.25, 7.19, 40.95], [3.25, 7.19, 38.87], [-6.45, 3.96, 38.87], [-6.44, 3.96, 36.77], [3.25, 7.19, 36.77], [3.24, 7.19, 34.67], [-6.45, 3.95, 34.67], [-6.47, 4.01, 32.57], [3.24, 7.19, 32.55], [3.28, 7.11, 30.53], [-6.47, 3.95, 30.28], [-5.15, 6.54, 40.89], [0.66, 2.02, 40.95], [0.66, 2.02, 38.87], [-5.15, 6.54, 38.87], [-5.15, 6.54, 36.77], [0.66, 2.02, 36.77], [0.66, 2.02, 34.68], [-5.14, 6.54, 34.68], [-5.19, 6.52, 32.56], [0.65, 2.03, 32.68], [0.3, 1.98, 29.64], [-5.06, 6.6, 30.38], [-1.28, 7.83, 40.89], [-3.21, 7.19, 40.95], [-3.21, 7.19, 38.87], [-1.28, 7.83, 38.87], [-1.28, 7.83, 36.77], [-3.21, 7.19, 36.77], [-3.21, 7.18, 34.67], [-1.27, 7.84, 34.68], [-1.25, 7.79, 32.58], [-3.21, 7.18, 32.59], [-3.15, 7.13, 30.55], [-1.29, 7.89, 30.29], [-3.86, 2.66, 40.89], [-1.92, 9.77, 40.95], [-1.92, 9.77, 38.87], [-3.86, 2.66, 38.87], [-3.86, 2.66, 36.77], [-1.92, 9.77, 36.77], [-1.92, 9.78, 34.67], [-3.86, 2.67, 34.68], [-3.88, 2.68, 32.59], [-1.92, 9.78, 32.59], [-1.93, 9.79, 30.55], [-3.9, 2.73, 30.49], [-2.57, 5.25, 40.89], [-4.51, 4.6, 40.95], [-4.51, 4.6, 38.87], [-2.57, 5.25, 38.87], [-2.57, 5.25, 36.77], [-4.51, 4.6, 36.77], [-4.51, 4.61, 34.67], [-2.58, 5.24, 34.68], [-2.52, 5.26, 32.57], [-4.51, 4.62, 32.57], [-4.53, 4.69, 30.51], [-2.58, 5.2, 30.37]], "relaxed_positions_A": [[-3.87, 5.82, 7.05], [-1.93, 3.88, 7.21], [-1.94, 3.88, 9.03], [-3.88, 3.88, 9.69], [-1.94, 5.82, 9.69], [-3.88, 5.82, 10.34], [-3.88, 5.82, 12.17], [-1.94, 3.88, 12.28], [-3.88, 5.82, 14.77], [-1.94, 3.88, 14.88], [-1.94, 3.88, 16.7], [-3.88, 3.88, 17.37], [-1.94, 5.82, 17.37], [-3.88, 5.82, 18.04], [-3.88, 5.82, 19.86], [-1.94, 3.88, 19.97], [-3.88, 5.82, 22.46], [-1.94, 3.88, 22.57], [-1.94, 3.85, 24.39], [-3.88, 3.84, 25.0], [-1.92, 5.77, 25.07], [-3.9, 5.76, 25.67], [-3.95, 5.67, 27.45], [-2.15, 3.84, 27.65], [-3.87, 9.7, 7.05], [-1.93, 7.75, 7.21], [-1.94, 7.76, 9.03], [-3.88, 7.76, 9.69], [-1.94, 9.7, 9.69], [-3.88, 9.69, 10.34], [-3.88, 9.69, 12.17], [-1.94, 7.75, 12.28], [-3.88, 9.69, 14.77], [-1.94, 7.75, 14.88], [-1.94, 7.75, 16.7], [-3.88, 7.75, 17.37], [-1.94, 9.69, 17.37], [-3.88, 9.69, 18.04], [-3.88, 9.69, 19.86], [-1.94, 7.75, 19.97], [-3.88, 9.69, 22.46], [-1.94, 7.75, 22.57], [-1.95, 7.73, 24.39], [-3.9, 7.71, 25.01], [-1.94, 9.66, 25.01], [-3.9, 9.66, 25.67], [-3.88, 9.65, 27.44], [-1.92, 7.82, 27.66], [0.01, 1.94, 7.05], [-5.81, 3.88, 7.21], [-5.81, 3.88, 9.03], [-0.0, 0.0, 9.69], [-5.82, 5.82, 9.69], [-0.0, 1.94, 10.34], [0.0, 1.94, 12.17], [-5.82, 3.88, 12.28], [0.0, 1.94, 14.77], [-5.82, 3.88, 14.88], [-5.82, 3.88, 16.7], [0.0, 0.0, 17.37], [-5.82, 5.82, 17.37], [0.0, 1.94, 18.04], [0.0, 1.94, 19.86], [-5.82, 3.88, 19.97], [0.0, 1.94, 22.46], [-5.82, 3.88, 22.57], [-5.82, 3.85, 24.38], [-0.01, -0.01, 25.08], [-5.86, 5.79, 25.05], [0.01, 1.91, 25.78], [0.13, 1.88, 27.68], [-5.84, 3.75, 27.59], [0.01, 5.82, 7.05], [-5.81, 7.75, 7.21], [-5.81, 7.76, 9.03], [-0.0, 3.88, 9.69], [1.93, 5.82, 9.69], [-0.0, 5.82, 10.34], [0.0, 5.82, 12.17], [1.94, 3.88, 12.28], [0.0, 5.82, 14.77], [1.94, 3.88, 14.88], [1.94, 3.88, 16.7], [0.0, 3.88, 17.37], [1.94, 5.82, 17.37], [0.0, 5.82, 18.04], [0.0, 5.82, 19.86], [1.94, 3.88, 19.97], [0.0, 5.82, 22.46], [1.94, 3.88, 22.57], [1.92, 3.86, 24.4], [-0.01, 3.84, 25.16], [1.88, 5.79, 25.08], [-0.05, 5.76, 25.8], [-0.17, 5.8, 27.7], [-5.63, 7.62, 27.68], [-3.87, 1.94, 7.05], [1.94, 7.75, 7.21], [1.94, 7.76, 9.03], [-0.0, 7.76, 9.69], [-1.94, 1.94, 9.69], [-3.88, 1.94, 10.34], [0.0, 9.69, 12.17], [1.94, 7.75, 12.28], [0.0, 9.69, 14.77], [1.94, 7.75, 14.88], [1.94, 7.75, 16.7], [0.0, 7.75, 17.37], [-1.94, 1.94, 17.37], [0.0, 9.69, 18.04], [0.0, 9.69, 19.86], [1.94, 7.75, 19.97], [0.0, 9.69, 22.46], [1.94, 7.75, 22.57], [1.94, 7.73, 24.4], [-0.01, 7.68, 25.07], [-1.91, 1.91, 25.07], [0.01, 9.62, 25.67], [0.01, 9.57, 27.46], [1.91, 7.64, 27.69], [1.36, 6.71, 40.92], [-0.57, 6.06, 40.98], [-0.57, 6.06, 38.9], [1.36, 6.71, 38.9], [1.36, 6.71, 36.81], [-0.57, 6.06, 36.81], [-0.56, 6.05, 34.7], [1.37, 6.71, 34.69], [1.26, 6.67, 32.51], [-0.56, 6.04, 32.72], [-0.27, 5.63, 29.61], [1.4, 6.41, 30.27], [-1.22, 1.54, 40.92], [0.72, 8.65, 40.98], [0.72, 8.65, 38.9], [-1.22, 1.54, 38.9], [-1.22, 1.54, 36.81], [0.72, 8.65, 36.81], [0.72, 8.64, 34.67], [-1.24, 1.53, 34.69], [-1.19, 1.53, 32.54], [0.72, 8.66, 32.49], [0.53, 8.86, 30.43], [-1.46, 1.31, 30.26], [0.07, 4.12, 40.92], [-1.87, 3.48, 40.98], [-1.87, 3.48, 38.9], [0.07, 4.12, 38.9], [0.07, 4.12, 36.81], [-1.87, 3.48, 36.81], [-1.87, 3.47, 34.66], [0.07, 4.11, 34.7], [0.09, 4.08, 32.53], [-1.88, 3.47, 32.58], [-1.92, 3.56, 30.65], [-0.02, 3.8, 30.19], [-3.81, 9.29, 40.92], [2.01, 4.77, 40.98], [2.01, 4.77, 38.9], [-3.81, 9.29, 38.9], [-3.8, 9.29, 36.81], [2.01, 4.77, 36.81], [2.01, 4.76, 34.66], [-3.8, 9.3, 34.72], [-3.74, 9.3, 32.63], [2.03, 4.76, 32.58], [2.21, 4.69, 30.64], [-3.76, 9.33, 30.55], [-6.39, 4.12, 40.92], [3.3, 7.35, 40.98], [3.3, 7.36, 38.9], [-6.39, 4.12, 38.9], [-6.39, 4.12, 36.81], [3.3, 7.35, 36.81], [3.28, 7.35, 34.65], [-6.39, 4.12, 34.69], [-6.4, 4.2, 32.54], [3.27, 7.34, 32.57], [3.22, 7.23, 30.57], [-6.46, 4.16, 30.24], [-5.1, 6.71, 40.92], [0.72, 2.19, 40.98], [0.72, 2.19, 38.9], [-5.1, 6.71, 38.9], [-5.1, 6.71, 36.81], [0.72, 2.18, 36.81], [0.71, 2.18, 34.69], [-5.08, 6.71, 34.7], [-5.16, 6.66, 32.54], [0.7, 2.18, 32.7], [0.19, 1.94, 29.57], [-4.86, 6.81, 30.35], [-1.22, 8.0, 40.92], [-3.16, 7.35, 40.98], [-3.16, 7.36, 38.9], [-1.22, 8.0, 38.9], [-1.22, 8.0, 36.81], [-3.16, 7.35, 36.81], [-3.15, 7.35, 34.67], [-1.21, 8.02, 34.7], [-1.18, 8.0, 32.56], [-3.15, 7.35, 32.61], [-3.01, 7.35, 30.59], [-1.28, 8.23, 30.3], [-3.81, 2.83, 40.92], [-1.87, 9.94, 40.98], [-1.87, 9.94, 38.9], [-3.81, 2.83, 38.9], [-3.8, 2.83, 36.81], [-1.87, 9.94, 36.81], [-1.86, 9.95, 34.69], [-3.8, 2.84, 34.7], [-3.86, 2.86, 32.58], [-1.87, 9.98, 32.61], [-1.95, 10.03, 30.54], [-3.81, 3.01, 30.4], [-2.51, 5.42, 40.92], [-4.45, 4.77, 40.98], [-4.45, 4.77, 38.9], [-2.51, 5.42, 38.9], [-2.51, 5.42, 36.81], [-4.45, 4.77, 36.81], [-4.45, 4.78, 34.67], [-2.52, 5.41, 34.71], [-2.41, 5.46, 32.56], [-4.42, 4.8, 32.52], [-4.42, 4.92, 30.41], [-2.33, 5.45, 30.34]], "largest_force_eV_per_A": 0.057}, "notes_on_the_results": {"warnings": ["The Fermi level has reached r²SCAN's own conduction band, whose carriers hold it back, so the barriers are less sure. The edges are read just behind the relaxed atoms.", "Relaxation hadn't settled in the joined cell (0.06 eV/Å)."]}, "run_times": ["structure search with the learned potential PET-MAD and D3 (228 atoms): 339 s on 16 vCPUs (Intel Xeon).", "r²SCAN+rVV10 potentials and edges of a bulk crystal in our DFT code (8 atoms): 14 s on 16 vCPUs (AMD EPYC).", "HSE06 band edges of a bulk crystal in our DFT code (8 atoms): 4 s on 16 vCPUs (AMD EPYC).", "r²SCAN+rVV10 relaxation of a slab in our DFT code, 5 runs (228 atoms): 4,583 to 8,390 s each on 16 vCPUs (Intel Xeon).", "r²SCAN+rVV10 single point of a slab in our DFT code, 2 runs (228 atoms): 411 to 425 s each on 60 vCPUs (Intel Xeon).", "r²SCAN+rVV10 relaxation of a slab in our DFT code, 3 runs (108 to 120 atoms): 53 to 203 s each on 16 vCPUs (Intel Xeon).", "r²SCAN+rVV10 single point of a slab in our DFT code, 3 runs (108 to 120 atoms): 74 to 327 s each on 16 vCPUs (AMD EPYC, Intel Xeon)."]}